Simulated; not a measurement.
{"series": "Adsorption of Hf(NMe2)4 on amorphous HfO₂, beyond DFT", "what_changes": "how the surface is ended", "about": "These values are gathered from the members' own records, and the series may have further members that aren't given here. A pair of members is compared in the methods that have both. The methods disagree on it if two put it in opposite orders, each by more than any stated margin, and it's otherwise too close to tell if one is within that margin. Signs are counted likewise. A percentage is null where the mean size is within the margin. Agreement between methods doesn't show that they're right.", "quantities": [{"quantity": "adsorption energy, in eV", "methods_and_checks": ["Plane-wave PAW DFT, with one adsorbate in a periodic slab's cell. A learned potential proposed the poses, r²SCAN+rVV10 relaxed the best, and the other functionals took its lowest structure, which they relaxed again on metals and left as it was elsewhere, so another form may be lower in them. Each value is for the lowest structure found in which the adsorbate stays whole, counted from the clean slab and the free adsorbate, and is negative for binding. A member that reacted in every start, or in effect in its lowest structure, is missing. Reactions weren't searched for and no barrier was calculated, so a member with no remark on a lower product may be only metastable too. Members can also differ in their cell, as each one's coverage shows, and unlike surfaces in their slab's thickness and in how fully they're ended. The methods beyond DFT are single points on r²SCAN+rVV10's structures. The RPA takes the whole slab and PBEsol's orbitals, and rSE adds renormalised single excitations. A CCSD(T)-corrected value is RPA+rSE's on the slab, or failing that r²SCAN+rVV10's, plus CCSD(T)'s difference from it on a capped cluster."], "members": [{"member": "amorphous HfO₂ with 6.7 F per nm²", "note": "0.8 per nm²; Hf bonded to the surface's F at 2.24 Å, reaching below the outermost atoms; counted from a metastable form of the clean slab; in r²SCAN+rVV10 its class is unchecked against measurements; in RPA+rSE its class is unchecked against measurements", "RPA+rSE": -3.0, "RPA": -2.59, "r²SCAN+rVV10": -2.92, "rev-vdW-DF2": -2.3, "RPBE-D3": -2.3, "HSE06-D3": -2.92, "ωB97M-V": -3.04}, {"member": "amorphous HfO₂ with 6.7 OH per nm²", "note": "0.8 per nm²; Hf bonded to the surface's O at 2.13 Å, hydrogen-bonded, with 1 Hf–O bond of the slab opened; the search also met a lower product of a reaction, at -3.05 eV in r²SCAN+rVV10; in r²SCAN+rVV10 its class is unchecked against measurements; in RPA+rSE its class is unchecked against measurements", "RPA+rSE": -2.27, "RPA": -1.88, "r²SCAN+rVV10": -2.19, "rev-vdW-DF2": -1.83, "RPBE-D3": -1.83, "HSE06-D3": -2.18, "ωB97M-V": -2.24}], "agreement": {"margin": 0.05, "all methods": {"on_each_member's_sign": {"agree": 2, "disagree": 0}, "on_each_pair's_order": {"agree": 1, "disagree": 0}}, "RPA against RPA+rSE": {"on_each_member's_sign": {"agree": 2, "disagree": 0}, "on_each_pair's_order": {"agree": 1, "disagree": 0}, "mean_difference": 0.4, "mean_absolute_difference_as_percent_of_the_mean_size": 15.2, "mean_absolute_difference_in_changes_between_members_as_percent_of_their_mean_size": 2.7}, "r²SCAN+rVV10 against RPA+rSE": {"on_each_member's_sign": {"agree": 2, "disagree": 0}, "on_each_pair's_order": {"agree": 1, "disagree": 0}, "mean_difference": 0.08, "mean_absolute_difference_as_percent_of_the_mean_size": 3.0, "mean_absolute_difference_in_changes_between_members_as_percent_of_their_mean_size": 0.0}, "rev-vdW-DF2 against RPA+rSE": {"on_each_member's_sign": {"agree": 2, "disagree": 0}, "on_each_pair's_order": {"agree": 1, "disagree": 0}, "mean_difference": 0.57, "mean_absolute_difference_as_percent_of_the_mean_size": 21.6, "mean_absolute_difference_in_changes_between_members_as_percent_of_their_mean_size": 35.6}, "RPBE-D3 against RPA+rSE": {"on_each_member's_sign": {"agree": 2, "disagree": 0}, "on_each_pair's_order": {"agree": 1, "disagree": 0}, "mean_difference": 0.57, "mean_absolute_difference_as_percent_of_the_mean_size": 21.6, "mean_absolute_difference_in_changes_between_members_as_percent_of_their_mean_size": 35.6}, "HSE06-D3 against RPA+rSE": {"on_each_member's_sign": {"agree": 2, "disagree": 0}, "on_each_pair's_order": {"agree": 1, "disagree": 0}, "mean_difference": 0.085, "mean_absolute_difference_as_percent_of_the_mean_size": 3.2, "mean_absolute_difference_in_changes_between_members_as_percent_of_their_mean_size": 1.4}, "ωB97M-V against RPA+rSE": {"on_each_member's_sign": {"agree": 2, "disagree": 0}, "on_each_pair's_order": {"agree": 1, "disagree": 0}, "mean_difference": -0.005, "mean_absolute_difference_as_percent_of_the_mean_size": 1.3, "mean_absolute_difference_in_changes_between_members_as_percent_of_their_mean_size": 9.6}}}]}